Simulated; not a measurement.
{"formula": "Sr2PtBr", "space_group": "P2_1/m", "property": "Bader charges", "method": {"name": "r²SCAN+rVV10, with Bader's analysis of the density", "program": "our DFT code", "known_error": "In our tests on over 100 crystals, our DFT code's and VASP's mean charges of an element differed by 0.01 e in the median, and by about 0.3 e at most, in perchlorates, where our DFT code's match a calculation with all the electrons."}, "notes": ["Sites are numbered by element in the order of the structure's list, and are given only where an element's atoms differ by 0.05 e or more.", "A Bader charge is not an oxidation state: in a salt it's usually smaller, and in an alloy it also counts how the atoms share the space.", "Our own script averages the atoms' charges, and gives any maximum of the density on a bond between two like atoms of a non-metal or metalloid to those atoms.", "Electrons between the atoms, as in an electride, count as an atom's unless the density has a maximum there.", "The values leave out spin–orbit coupling."], "values": {"mean_charges_e": {"Sr": 1.36, "Pt": -1.81, "Br": -0.9}, "charges_of_unlike_sites_e": {"Sr1": 1.31, "Sr2": 1.4}, "mean_basin_volumes_Å3": {"Sr": 20.9, "Pt": 37.1, "Br": 39.5}}, "structure": {"cell": {"a": 6.151, "b": 4.44, "c": 8.826, "beta": 100.86}, "sites": [["Sr", "2e", 0.1755, 0.25, 0.1432], ["Sr", "2e", 0.2997, 0.25, 0.7176], ["Pt", "2e", 0.6484, 0.25, 0.0437], ["Br", "2e", 0.7654, 0.25, 0.5681]], "relaxed_in": "r²SCAN+rVV10", "starting_structure": "a guess, made by putting other elements into another crystal's structure, and relaxing or resizing it with learned potentials"}, "ground_state": {"method": "r²SCAN+rVV10", "program": "our DFT code", "energy_above_hull_meV_per_atom": 7, "magnetic_order": "none"}, "run_times": {"this_property": ["Our DFT code, r²SCAN+rVV10 single point with Bader charges (8 atoms, 384 k-points): 7 s on 16 vCPUs (AMD EPYC)."]}}